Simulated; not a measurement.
{"material": "I-42d CdGeAs₂(110) on P6₃/mmc MoS₂(0001)", "family": "junctions of semiconductors and insulators", "design": {"substrate": "MoS2", "film": "CdGeAs2", "fit": 1}, "method": "One abrupt interface between two stoichiometric slabs in vacuum, at 0 K, with the film strained to the substrate. Indices are on the axes of each space group's standard setting. Each crystal was relaxed beforehand in r²SCAN+rVV10 in VASP. The learned potential PET-MAD ranked its faces and endings, and with D3 chose the arrangement, and but for magnetic metals and some other magnets set the film's thinning and inner displacements and each slab's far face, which DFT holds as they are. r²SCAN+rVV10 in our DFT code (PAW, 480 eV, dipole correction) relaxed up to 6 Å on each side of the interface, and the same atoms of each slab alone, for up to three pairs of endings. The values are those of the pair with the highest work of separation less the cost of its two cuts, which is the potential's less what the bare slabs gain in DFT. Band edges are those of the unstrained bulk crystals in HSE06, plus any spin–orbit shift from r²SCAN in VASP, lined up by the atoms' potentials in each slab's middle, and followed to the interface along any field there.", "check_against_measurements": {"summary": "The valence offsets were compared with published measurements on 103 pairs, whatever face was measured, and the conduction offsets on 40, many of them derived from measured gaps. They were 0.91 and 0.93 eV off (root mean square). Half of the valence offsets were within 0.38 eV, but 19 missed by over 1 eV, and the worst by 3.9 eV. Sorted afterwards, those with a face that is said to be made neutral by a partly filled plane, or with a warning of a field, did no better than predicting no change, and those with a gap of over 6 eV were about 1.2 eV off. The work and the dipole are unchecked. About a fifth of the library was added after this comparison: most of its magnets, ordered alloys and semimetals, every crystal of over 24 atoms, and those with Pr, Nd or a noble gas.", "properties": {"valence offset": {"bar": "missed, with a mean error in a change of 0.92 eV, against a bar of 0.35 and 1.76 for predicting no change", "least_change_taken_as_resolved": "0.95 eV"}, "conduction offset": {"bar": "missed, with a mean error in a change of 0.70 eV, against a bar of 0.35 and 1.42 for predicting no change", "least_change_taken_as_resolved": "0.95 eV"}}}, "known_limit": "Our DFT code often warns that a k-mesh, which is shifted off Γ, lacks the crystal's symmetry. For 107 bulk crystals with that warning, the HSE06 gaps were within 0.1 eV of VASP's. Its effect on the slabs is untested.", "warnings": ["Nothing tests how far the two crystals would react in time, or whether this interface could be grown. Other faces, endings or oxygen contents can give very different values."], "substrate": {"formula": "MoS2", "space_group": "P6_3/mmc", "lattice_lengths_A": [3.175, 3.175, 12.402], "face": "(0001)", "cells_in_the_ending": 1, "outer_planes_before_relaxing": "S, Mo at 1.6 Å", "on_the_relaxed_bare_face": "each element's outermost atom lies at a depth of 0.0 Å for S and 1.6 Å for Mo", "hse06_gap_eV": 1.45, "r2scan_rvv10_gap_without_spin_orbit_coupling_eV": 1.01, "spin_orbit_coupling_included": true, "bare_ionisation_energy_eV": 5.73, "bare_electron_affinity_eV": 4.29}, "film": {"formula": "CdGeAs2", "space_group": "I-42d", "lattice_lengths_A": [5.96, 5.96, 11.266], "face": "(110)", "cells_in_the_ending": 1, "outer_planes_before_relaxing": "CdGeAs₂, CdGeAs₂ at 2.2 Å", "on_the_relaxed_bare_face": "each element's outermost atom lies at a depth of 0.0 Å for As, 0.9 Å for Cd and 0.9 Å for Ge", "note": "The lattice lengths are the unstrained crystal's, and the bare levels the strained film's.", "hse06_gap_eV": 0.45, "r2scan_rvv10_gap_without_spin_orbit_coupling_eV": 0.15, "spin_orbit_coupling_included": true, "bare_ionisation_energy_eV": 5.12, "bare_electron_affinity_eV": 4.67}, "fit": "2 cells of CdGeAs₂(110) on 11 of MoS₂(0001), with [1-10] along [5-4-10], in 96.0 Å² and 220 atoms; the film is strained by +3.4% and −2.2% in the plane and −0.5% along its normal", "values": {"valence_offset_eV": 0.48, "conduction_offset_eV": -0.51, "work_of_separation_J_per_m2": 0.26, "shortest_distance_across_A": 3.18, "interface_dipole_eV": -0.13, "alignment": "straddling (type I), with the lower conduction edge in CdGeAs₂ and the higher valence edge in CdGeAs₂"}, "standard_errors": {}, "definitions": {"valence_offset_eV": "The film's valence edge less the substrate's.", "conduction_offset_eV": "The film's conduction edge less the substrate's.", "work_of_separation_J_per_m2": "The energy to part the interface into two relaxed slabs, with the film still strained.", "shortest_distance_across_A": "The shortest distance between an atom of the substrate and one of the film.", "interface_dipole_eV": "How far joining raises the film's levels against the substrate's, from where a common vacuum level puts them."}, "search": ["the learned potential PET-MAD, with D3's dispersion, relaxed 32 placings, and has a work of separation of 0.29 J/m² for this one", "MoS₂ ends, before relaxing and in one cell of its face, in S, Mo at 1.6 Å", "CdGeAs₂ ends, before relaxing and in one cell of its face, in CdGeAs₂, CdGeAs₂ at 2.2 Å"], "other_endings": [], "bonding": "shortest distance across 3.18 Å (As–S, the film's atom first); contacts within 1.17 times their covalent radii and 0.7 Å of both atoms' shortest: none", "structure": {"cell_A": [[-1.587, 8.248, 0.0], [-11.112, -2.749, 0.0], [0.0, 0.0, 60.48]], "symbols": "S Mo S S Mo S S Mo S S Mo S S Mo S S Mo S S Mo S S Mo S S Mo S S Mo S S Mo S S Mo S S Mo S S Mo S S Mo S S Mo S S Mo S S Mo S S Mo S S Mo S S Mo S S Mo S S Mo S S Mo S S Mo S S Mo S S Mo S S Mo S S Mo S S Mo S S Mo S S Mo S S Mo S S Mo S S Mo S S Mo S S Mo S S Mo S S Mo S S Mo S S Mo S S Mo S S Mo S S Mo S As Cd Ge As As Cd Ge As As Cd Ge As As Cd Ge As As Cd Ge As As Cd Ge As As Cd Ge As As Cd Ge As As Cd Ge As As Cd Ge As As Cd Ge As As Cd Ge As As Cd Ge As As Cd Ge As As Cd Ge As As Cd Ge As As Cd Ge As As Cd Ge As As Cd Ge As As Cd Ge As As Cd Ge As As Cd Ge As", "substrate_atoms": 132, "positions_from_the_learned_potential_A": [[-7.94, 0.92, 7.09], [-9.53, 1.83, 8.64], [-7.94, 0.92, 10.2], [-9.52, 1.83, 13.25], [-7.94, 0.92, 14.8], [-9.52, 1.83, 16.36], [-7.94, 0.92, 19.45], [-9.52, 1.83, 21.0], [-7.94, 0.92, 22.56], [-9.53, 1.84, 25.6], [-7.94, 0.93, 27.16], [-9.53, 1.85, 28.72], [-9.53, 3.67, 7.09], [-11.11, 4.58, 8.64], [-9.53, 3.67, 10.2], [-11.11, 4.58, 13.25], [-9.52, 3.67, 14.8], [-11.11, 4.58, 16.36], [-9.52, 3.67, 19.45], [-11.11, 4.58, 21.0], [-9.52, 3.67, 22.56], [-11.11, 4.6, 25.59], [-9.53, 3.67, 27.15], [-11.11, 4.6, 28.71], [-4.76, 0.92, 7.09], [-6.35, 1.83, 8.64], [-4.76, 0.92, 10.2], [-6.35, 1.83, 13.25], [-4.76, 0.92, 14.8], [-6.35, 1.83, 16.36], [-4.76, 0.92, 19.45], [-6.35, 1.83, 21.0], [-4.76, 0.92, 22.56], [-6.36, 1.84, 25.59], [-4.76, 0.93, 27.14], [-6.34, 1.85, 28.7], [-6.35, 3.67, 7.09], [-7.94, 4.58, 8.64], [-6.35, 3.67, 10.2], [-7.94, 4.58, 13.25], [-6.35, 3.67, 14.8], [-7.94, 4.58, 16.36], [-6.35, 3.67, 19.45], [-7.94, 4.58, 21.0], [-6.35, 3.67, 22.56], [-7.94, 4.59, 25.59], [-6.35, 3.68, 27.15], [-7.94, 4.58, 28.69], [-7.94, 6.42, 7.09], [-7.94, -0.92, 8.64], [-7.94, 6.42, 10.2], [-7.94, -0.92, 13.25], [-7.94, 6.42, 14.8], [-7.94, -0.92, 16.36], [-7.94, 6.42, 19.45], [-7.94, -0.92, 21.0], [-7.94, 6.42, 22.56], [-7.94, -0.9, 25.6], [-7.94, 6.43, 27.16], [-7.94, -0.9, 28.72], [-1.59, 0.92, 7.09], [-3.18, 1.83, 8.64], [-1.59, 0.92, 10.2], [-3.17, 1.83, 13.25], [-1.59, 0.92, 14.8], [-3.17, 1.83, 16.36], [-1.59, 0.92, 19.45], [-3.17, 1.83, 21.0], [-1.59, 0.92, 22.56], [-3.18, 1.86, 25.59], [-1.59, 0.94, 27.15], [-3.18, 1.84, 28.71], [-3.18, 3.67, 7.09], [-4.76, 4.58, 8.64], [-3.18, 3.67, 10.2], [-4.76, 4.58, 13.25], [-3.17, 3.67, 14.8], [-4.76, 4.58, 16.36], [-3.17, 3.67, 19.45], [-4.76, 4.58, 21.0], [-3.17, 3.67, 22.56], [-4.76, 4.6, 25.6], [-3.18, 3.68, 27.16], [-4.77, 4.6, 28.72], [-4.76, 6.42, 7.09], [-4.76, -0.92, 8.64], [-4.76, 6.42, 10.2], [-4.76, -0.92, 13.25], [-4.76, 6.42, 14.8], [-4.76, -0.92, 16.36], [-4.76, 6.42, 19.45], [-4.76, -0.92, 21.0], [-4.76, 6.42, 22.56], [-4.77, -0.9, 25.59], [-4.77, 6.43, 27.15], [-4.76, -0.89, 28.7], [-9.53, -1.83, 7.09], [-11.11, -0.92, 8.64], [-9.53, -1.83, 10.2], [-11.11, -0.92, 13.25], [-9.52, -1.83, 14.8], [-11.11, -0.92, 16.36], [-9.52, -1.83, 19.45], [-11.11, -0.92, 21.0], [-9.52, -1.83, 22.56], [-11.11, -0.9, 25.6], [-9.52, -1.82, 27.15], [-11.11, -0.91, 28.7], [-11.11, 0.92, 7.09], [-1.59, 4.58, 8.64], [-11.11, 0.92, 10.2], [-1.59, 4.58, 13.25], [-11.11, 0.92, 14.8], [-1.59, 4.58, 16.36], [-11.11, 0.92, 19.45], [-1.59, 4.58, 21.0], [-11.11, 0.92, 22.56], [-1.59, 4.6, 25.6], [-11.11, 0.93, 27.16], [-1.6, 4.62, 28.7], [-1.59, 6.42, 7.09], [-3.18, 7.33, 8.64], [-1.59, 6.42, 10.2], [-3.17, 7.33, 13.25], [-1.59, 6.42, 14.8], [-3.17, 7.33, 16.36], [-1.59, 6.42, 19.45], [-3.17, 7.33, 21.0], [-1.59, 6.42, 22.56], [-3.18, 7.35, 25.59], [-1.59, 6.44, 27.15], [-3.19, 7.36, 28.69], [-1.56, 2.82, 53.39], [-11.93, 2.42, 52.53], [-6.45, 4.03, 52.45], [-2.46, 7.26, 52.95], [-4.58, 4.42, 50.97], [-9.04, 5.33, 50.95], [-8.39, 1.22, 50.87], [-10.13, 2.91, 50.7], [-2.22, 7.0, 48.86], [-5.96, 3.94, 48.74], [-11.52, 2.63, 48.72], [-1.42, 3.11, 48.65], [-10.13, 3.11, 46.77], [-8.33, 1.2, 46.63], [-9.13, 5.37, 46.66], [-4.57, 4.25, 46.54], [-1.4, 2.88, 44.67], [-11.51, 2.59, 44.57], [-5.96, 4.0, 44.54], [-2.2, 7.24, 44.43], [-4.58, 4.49, 42.58], [-9.12, 5.33, 42.44], [-8.34, 1.25, 42.47], [-10.13, 2.87, 42.34], [-2.19, 7.0, 40.47], [-5.95, 3.96, 40.38], [-11.51, 2.62, 40.35], [-1.41, 3.11, 40.24], [-10.13, 3.11, 38.38], [-8.33, 1.2, 38.25], [-9.13, 5.37, 38.27], [-4.57, 4.25, 38.15], [-1.39, 2.87, 36.27], [-11.51, 2.59, 36.2], [-5.96, 3.96, 36.16], [-2.23, 7.22, 36.05], [-4.58, 4.44, 34.2], [-9.06, 5.38, 33.98], [-8.36, 1.23, 34.06], [-10.11, 2.91, 33.96], [-2.36, 6.81, 31.93], [-11.09, -1.65, 32.31], [-11.88, 2.31, 32.47], [-1.56, 3.06, 31.62], [-7.91, 5.57, 53.39], [-5.58, -0.33, 52.53], [-11.22, -1.47, 52.45], [-7.22, 1.76, 52.95], [-9.34, -1.08, 50.97], [-2.69, 2.58, 50.95], [-3.63, 6.72, 50.87], [-3.78, 0.16, 50.7], [-6.99, 1.5, 48.86], [-10.72, -1.56, 48.74], [-5.18, -0.12, 48.72], [-7.77, 5.86, 48.65], [-3.78, 0.36, 46.77], [-3.57, 6.7, 46.63], [-2.78, 2.62, 46.66], [-9.34, -1.25, 46.54], [-7.75, 5.63, 44.67], [-5.16, -0.16, 44.57], [-10.72, -1.5, 44.54], [-6.96, 1.74, 44.43], [-9.34, -1.01, 42.58], [-2.78, 2.58, 42.44], [-3.58, 6.74, 42.47], [-3.78, 0.12, 42.34], [-6.95, 1.5, 40.47], [-10.71, -1.54, 40.38], [-5.16, -0.13, 40.35], [-7.76, 5.86, 40.24], [-3.78, 0.36, 38.38], [-3.57, 6.7, 38.25], [-2.78, 2.62, 38.27], [-9.34, -1.25, 38.15], [-7.73, 5.62, 36.27], [-5.14, -0.17, 36.19], [-10.72, -1.53, 36.16], [-6.98, 1.71, 36.06], [-9.35, -1.05, 34.2], [-2.7, 2.62, 33.99], [-3.6, 6.72, 34.04], [-3.76, 0.17, 33.93], [-7.16, 1.36, 31.92], [-6.34, 3.9, 32.32], [-5.57, -0.38, 32.45], [-7.94, 5.86, 31.61]], "relaxed_positions_A": [[-7.94, 0.92, 7.09], [-9.53, 1.83, 8.64], [-7.94, 0.92, 10.2], [-9.52, 1.83, 13.25], [-7.94, 0.92, 14.8], [-9.52, 1.83, 16.36], [-7.94, 0.92, 19.45], [-9.52, 1.83, 21.0], [-7.94, 0.92, 22.56], [-9.53, 1.87, 25.65], [-7.94, 0.95, 27.2], [-9.53, 1.87, 28.77], [-9.53, 3.67, 7.09], [-11.11, 4.58, 8.64], [-9.53, 3.67, 10.2], [-11.11, 4.58, 13.25], [-9.52, 3.67, 14.8], [-11.11, 4.58, 16.36], [-9.52, 3.67, 19.45], [-11.11, 4.58, 21.0], [-9.52, 3.67, 22.56], [-11.11, 4.62, 25.64], [-9.53, 3.7, 27.2], [-11.12, 4.62, 28.76], [-4.76, 0.92, 7.09], [-6.35, 1.83, 8.64], [-4.76, 0.92, 10.2], [-6.35, 1.83, 13.25], [-4.76, 0.92, 14.8], [-6.35, 1.83, 16.36], [-4.76, 0.92, 19.45], [-6.35, 1.83, 21.0], [-4.76, 0.92, 22.56], [-6.35, 1.87, 25.64], [-4.76, 0.95, 27.19], [-6.34, 1.87, 28.75], [-6.35, 3.67, 7.09], [-7.94, 4.58, 8.64], [-6.35, 3.67, 10.2], [-7.94, 4.58, 13.25], [-6.35, 3.67, 14.8], [-7.94, 4.58, 16.36], [-6.35, 3.67, 19.45], [-7.94, 4.58, 21.0], [-6.35, 3.67, 22.56], [-7.94, 4.62, 25.65], [-6.35, 3.7, 27.19], [-7.94, 4.61, 28.74], [-7.94, 6.42, 7.09], [-7.94, -0.92, 8.64], [-7.94, 6.42, 10.2], [-7.94, -0.92, 13.25], [-7.94, 6.42, 14.8], [-7.94, -0.92, 16.36], [-7.94, 6.42, 19.45], [-7.94, -0.92, 21.0], [-7.94, 6.42, 22.56], [-7.93, -0.88, 25.65], [-7.94, 6.45, 27.21], [-7.94, -0.88, 28.76], [-1.59, 0.92, 7.09], [-3.18, 1.83, 8.64], [-1.59, 0.92, 10.2], [-3.17, 1.83, 13.25], [-1.59, 0.92, 14.8], [-3.17, 1.83, 16.36], [-1.59, 0.92, 19.45], [-3.17, 1.83, 21.0], [-1.59, 0.92, 22.56], [-3.18, 1.88, 25.64], [-1.59, 0.96, 27.19], [-3.18, 1.87, 28.76], [-3.18, 3.67, 7.09], [-4.76, 4.58, 8.64], [-3.18, 3.67, 10.2], [-4.76, 4.58, 13.25], [-3.17, 3.67, 14.8], [-4.76, 4.58, 16.36], [-3.17, 3.67, 19.45], [-4.76, 4.58, 21.0], [-3.17, 3.67, 22.56], [-4.76, 4.62, 25.65], [-3.17, 3.7, 27.21], [-4.77, 4.62, 28.77], [-4.76, 6.42, 7.09], [-4.76, -0.92, 8.64], [-4.76, 6.42, 10.2], [-4.76, -0.92, 13.25], [-4.76, 6.42, 14.8], [-4.76, -0.92, 16.36], [-4.76, 6.42, 19.45], [-4.76, -0.92, 21.0], [-4.76, 6.42, 22.56], [-4.77, -0.89, 25.65], [-4.76, 6.45, 27.2], [-4.76, -0.88, 28.76], [-9.53, -1.83, 7.09], [-11.11, -0.92, 8.64], [-9.53, -1.83, 10.2], [-11.11, -0.92, 13.25], [-9.52, -1.83, 14.8], [-11.11, -0.92, 16.36], [-9.52, -1.83, 19.45], [-11.11, -0.92, 21.0], [-9.52, -1.83, 22.56], [-11.11, -0.87, 25.65], [-9.52, -1.8, 27.2], [-11.11, -0.88, 28.76], [-11.11, 0.92, 7.09], [-1.59, 4.58, 8.64], [-11.11, 0.92, 10.2], [-1.59, 4.58, 13.25], [-11.11, 0.92, 14.8], [-1.59, 4.58, 16.36], [-11.11, 0.92, 19.45], [-1.59, 4.58, 21.0], [-11.11, 0.92, 22.56], [-1.59, 4.62, 25.65], [-11.11, 0.96, 27.21], [-1.59, 4.64, 28.75], [-1.59, 6.42, 7.09], [-3.18, 7.33, 8.64], [-1.59, 6.42, 10.2], [-3.17, 7.33, 13.25], [-1.59, 6.42, 14.8], [-3.17, 7.33, 16.36], [-1.59, 6.42, 19.45], [-3.17, 7.33, 21.0], [-1.59, 6.42, 22.56], [-3.18, 7.37, 25.64], [-1.59, 6.46, 27.19], [-3.18, 7.38, 28.74], [-1.56, 2.79, 53.45], [-11.92, 2.4, 52.58], [-6.45, 4.01, 52.5], [-2.45, 7.23, 53.0], [-4.57, 4.4, 51.02], [-9.03, 5.31, 51.0], [-8.38, 1.2, 50.92], [-10.12, 2.88, 50.75], [-2.22, 6.97, 48.91], [-5.95, 3.92, 48.8], [-11.52, 2.61, 48.77], [-1.41, 3.09, 48.7], [-10.13, 3.09, 46.82], [-8.32, 1.18, 46.68], [-9.13, 5.35, 46.71], [-4.57, 4.23, 46.59], [-1.39, 2.86, 44.72], [-11.5, 2.56, 44.62], [-5.95, 3.97, 44.59], [-2.19, 7.22, 44.48], [-4.57, 4.46, 42.63], [-9.12, 5.31, 42.49], [-8.33, 1.22, 42.52], [-10.12, 2.85, 42.39], [-2.18, 6.98, 40.52], [-5.94, 3.94, 40.43], [-11.51, 2.6, 40.4], [-1.4, 3.09, 40.29], [-10.13, 3.09, 38.44], [-8.32, 1.18, 38.3], [-9.13, 5.35, 38.33], [-4.57, 4.23, 38.2], [-1.39, 2.85, 36.33], [-11.52, 2.58, 36.25], [-5.96, 3.94, 36.22], [-2.23, 7.21, 36.1], [-4.61, 4.44, 34.25], [-9.07, 5.38, 34.04], [-8.36, 1.2, 34.12], [-10.1, 2.9, 34.01], [-2.37, 6.78, 32.0], [-11.17, -1.67, 32.4], [-11.9, 2.29, 32.57], [-1.61, 3.06, 31.66], [-7.9, 5.54, 53.45], [-5.57, -0.35, 52.58], [-11.21, -1.49, 52.5], [-7.22, 1.74, 53.0], [-9.34, -1.1, 51.02], [-2.68, 2.56, 51.0], [-3.62, 6.7, 50.92], [-3.77, 0.14, 50.75], [-6.98, 1.48, 48.91], [-10.71, -1.58, 48.8], [-5.17, -0.14, 48.77], [-7.76, 5.84, 48.7], [-3.78, 0.34, 46.82], [-3.56, 6.68, 46.68], [-2.78, 2.6, 46.71], [-9.33, -1.27, 46.59], [-7.74, 5.6, 44.72], [-5.15, -0.19, 44.62], [-10.71, -1.52, 44.59], [-6.96, 1.72, 44.48], [-9.33, -1.03, 42.63], [-2.77, 2.56, 42.49], [-3.57, 6.72, 42.52], [-3.77, 0.1, 42.39], [-6.95, 1.48, 40.52], [-10.71, -1.56, 40.43], [-5.16, -0.15, 40.4], [-7.75, 5.84, 40.29], [-3.78, 0.34, 38.44], [-3.56, 6.68, 38.3], [-2.78, 2.6, 38.33], [-9.33, -1.27, 38.2], [-7.74, 5.59, 36.32], [-5.16, -0.19, 36.24], [-10.72, -1.55, 36.22], [-6.98, 1.7, 36.1], [-9.37, -1.05, 34.25], [-2.71, 2.63, 34.05], [-3.6, 6.69, 34.11], [-3.74, 0.16, 34.0], [-7.15, 1.33, 32.0], [-6.4, 3.88, 32.39], [-5.57, -0.42, 32.57], [-7.96, 5.86, 31.66]], "largest_force_eV_per_A": 0.048}, "run_times": ["structure search with the learned potential PET-MAD and D3 (220 atoms): 518 s on 16 vCPUs (AMD EPYC).", "r²SCAN+rVV10 potentials and edges of a bulk crystal in our DFT code, 2 runs (6 to 8 atoms): 5 to 8 s each on 16 vCPUs (AMD EPYC, Intel Xeon).", "HSE06 band edges of a bulk crystal in our DFT code, 2 runs (6 to 8 atoms): 6 to 21 s each on 16 vCPUs (AMD EPYC).", "r²SCAN+rVV10 relaxation of a slab in our DFT code, 3 runs (88 to 220 atoms): 50 to 777 s each on 16 vCPUs (AMD EPYC).", "r²SCAN+rVV10 single point of a slab in our DFT code (220 atoms): 271 s on 60 vCPUs (Intel Xeon).", "r²SCAN+rVV10 single point of a slab in our DFT code, 2 runs (88 to 132 atoms): 95 to 105 s each on 16 vCPUs (AMD EPYC)."]}